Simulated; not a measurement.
{"formula": "FrCuCrTe3", "space_group": "P2_1/m", "property": "orbital make-up of the electronic states", "method": {"name": "r²SCAN+rVV10, with Löwdin's projections of the states", "program": "our DFT code", "known_error": "In our tests on 61 crystals, our DFT code and VASP agreed within 0.05 eV on a centre and 1 point on a share nine times in ten, but another choice of orbitals often changes a share by 10 to 60% of itself, and typically moves a centre by 0.1 eV, or by 0.3 for an early metal's d and 0.7 for a metal's p."}, "notes": ["Our DFT code projects the states on free atoms' orbitals, made orthogonal by Löwdin's method, and our own script averages over energy, so counts and shares are approximate.", "A shell's centre is the mean energy of the middle 80% of its filled states, over all its element's atoms, and its marks are the means around their 10% and 90% points. Its count includes its share of the bonds, so a formally empty shell has one too.", "Energies are from the Fermi level, and states are counted down to −12 eV, or −17 for Cr 3d, Te 5s and Te 5p. A shell may have gaps between its marks, so its centre is a mean and needn't be a level. Weight in a distant band can pull a mark far out, and the centre too.", "Densities of states are of both spins, and are converged to about 5%, except beside narrow peaks and in dips. Those at the Fermi level are averaged over about 0.1 eV, so beside a steep edge they take in its tail.", "The empty d shell of Fr isn't projected on, though those of Ca, Sr and Ba are. So the other atoms' figures take in part of that weight, and can read up to about a fifth higher than they would beside one of those three.", "The rest of the states lies in shells that aren't named, such as most elements' outer s, or in no orbital, as between the atoms. Most metals' empty p shells aren't projected on, so their neighbours' counts and shares take in part of that weight.", "These states are calculated without spin–orbit coupling, which would split Te 5p.", "The remaining notes are on the crystal's structure and ground state.", "Nearly all the compounds of Fr from which the hull is built are copies of like elements' compounds, so a missing competing phase is likelier than usual.", "r²SCAN+rVV10 can give a metal moments that are too large, or that the real one lacks, and can choose the wrong order."], "caution": "The crystal's structure or ground state is in some doubt; see the notes after the results.", "values": {"filled_shells": {"Cu 3d": {"electrons_per_atom": 9.8, "centre_eV": -2.56, "lower_mark_eV": -3.7, "upper_mark_eV": -1.2}, "Cr 3d": {"electrons_per_atom": 4.9, "centre_eV": -1.98, "lower_mark_eV": -3.9, "upper_mark_eV": -0.9}, "Te 5s": {"electrons_per_atom": 1.8, "centre_eV": -11.04, "lower_mark_eV": -11.9, "upper_mark_eV": -8.1}, "Te 5p": {"electrons_per_atom": 4.6, "centre_eV": -2.5, "lower_mark_eV": -4.5, "upper_mark_eV": -0.6}}, "states_at_the_fermi_level_per_eV_per_atom": 0.26, "mean_states_per_eV_per_atom_in_ranges_from_the_fermi_level": {"−1.5 to 0 eV": 0.8, "−0.3 to 0 eV": 0.33, "0 to 0.3 eV": 0.26, "0 to 1.5 eV": 0.2}, "shares_at_the_fermi_level_percent": {"Te 5p": 69, "Cu 3d": 15, "Cr 3d": 11, "Te 5s": 1, "the rest": 5}, "states_at_the_fermi_level_per_eV_per_atom_of_its_element": {"Cu 3d": 0.22, "Cr 3d": 0.17, "Te 5s": 0.006, "Te 5p": 0.35}}, "structure": {"cell": {"a": 9.877, "b": 4.022, "c": 10.599, "beta": 116.56}, "sites": [["Fr", "2e", 0.0239, 0.25, 0.2586], ["Cu", "2e", 0.5168, 0.25, 0.5901], ["Cr", "2e", 0.4752, 0.25, 0.1518], ["Te", "2e", 0.3433, 0.25, 0.8641], ["Te", "2e", 0.6617, 0.25, 0.4381], ["Te", "2e", 0.7157, 0.25, 0.8521]], "relaxed_in": "r²SCAN+rVV10", "starting_structure": "a guess, made by putting other elements into another crystal's structure, with its cell estimated from like compounds, by learned potentials and a fit to DFT's volumes"}, "ground_state": {"method": "r²SCAN+rVV10", "program": "our DFT code", "energy_above_hull_meV_per_atom": 9, "magnetic_order": "ferromagnetic", "kind_of_order_is_decided_in_this_method": false}, "notes_on_the_results": {"notes": ["Within 1.5 eV of the Fermi level the density of states, per eV and atom and averaged over about 0.1 eV, is highest (1.32) at the lower end of that range. Unaveraged, it is under 0.002, as in a gap or a very light band, from about +0.99 to +1.19 eV.", "The remaining notes are on the crystal's structure and ground state.", "The magnetic order is undecided, since the lowest states are too close to rank with confidence."]}, "run_times": {"this_property": ["Our DFT code, r²SCAN+rVV10 single point with density of states, 2 runs (12 atoms, 896-point k-mesh for the density of states, spin-polarised): 5.2 min (144 k-points) and 5.6 min (468 k-points) on 16 vCPUs (Intel Xeon)."]}}